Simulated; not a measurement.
{"title": "Ordered monolayers of R–OH (R = butyl) on bare α-Al₂O₃(0001)", "method": "Plane-wave PAW DFT in VASP 6.6.1, at 0 K with no vibrations. rev-vdW-DF2 relaxed the structures, and r²SCAN+rVV10, optB88-vdW and BEEF-vdW are single points on those. The three vdW-DFs use VASP's recommended PAW datasets at 500 eV, and r²SCAN+rVV10 harder ones at 600 eV. The single points have real-space projectors, a dipole correction and on a metal a finer mesh of k-points than the relaxations. Smearing is Gaussian, of 0.15 eV on a metal and otherwise 0.03, and energies are extrapolated to none. At each density, rigid molecules with extended chains were packed from random starts, the learned potential PET-MAD-S with D3 relaxed and varied the best of those, and DFT relaxed the lowest few. The free molecule is the lowest of up to four conformers, with its chain extended. A second search on the potential began from the lowest arrangements of the heads and their protons that it had found with ethyl tails.", "known_errors": "This kind of calculation missed our marks against measured monolayers, each of which was compared at its measured density, or else at the one with the lowest energy per molecule. For 33 layers the change of work function was off by 0.5 to 0.6 eV (69 to 87%, by the functional), mostly too negative, which is about as poor as guessing one value. Only 8 of those were measured from a clean face, and there rev-vdW-DF2 was off by 0.4 eV (56%). The tilts of 22 were off by 23° (109%), mostly too large. The thicknesses of 13 were off by 18%, and the densities of 18 by 19%, both mostly too small. The energies are unchecked. A second, harder search of 55 random layers found a packing over 0.1 eV lower for 3 of them, by up to 0.3 eV (16%). It moved their changes of work function, which depend strongly on the packing, by about 0.14 eV (12%) on average, and by up to 1.6 eV. Finer k-points moved 16 layers' energies by at most 0.02 eV (0.3% on average). The layer is a perfect crystal with at most three molecules in its cell, on a flat face. So small a cell can space the heads unevenly, which overstates a layer's crowding. A real layer has disordered chains, domains and pinholes, and may rebuild the face, as thiolates do on Cu, Ag and Au by binding adatoms. The search started from the stated form of the head, with acidic protons free to move, so another form may be lower. No barrier to forming the layer, or to its falling apart, was calculated. The energies leave out the entropy that a gas loses on binding, and any solvent, so they don't by themselves say which density forms. ", "face": {"name": "bare α-Al₂O₃(0001)", "made": "The slab was cut from the bulk crystal, with 4 Al–O₃–Al layers, of which the lowest is held. Its back is bare and relaxed. It keeps the lattice constants of r²SCAN+rVV10, and was relaxed again in each layer's own cell."}, "molecule": {"formula": "C₄H₁₀O", "smiles": "OCCCC", "R": "butyl"}, "equation": "R–OH → RO* + H*", "notation": "* marks what is on the face, and a negative energy is downhill from the clean face and the gas. The H* is on one of the face's anions. A tilt is from the face's normal, and the thickness runs from the clean face's highest atom to each molecule's highest, both other than H, and is averaged over the cell's molecules. The change of work function is that of the vacuum level over the face, against that under the slab. It leaves out band bending.", "layers": [{"molecules_per_nm²": 5.11, "area_per_molecule_Å²": 19.6, "molecules_in_the_cell": 1, "k_points": "4×4", "energy_of_the_equation_per_molecule_eV": {"rev-vdW-DF2": -1.93, "r²SCAN+rVV10": -2.04, "optB88-vdW": -2.17, "BEEF-vdW": -1.78}, "energy_per_area_in_rev-vdW-DF2_eV_per_nm²": -9.9, "change_of_work_function_eV": {"rev-vdW-DF2": 1.31, "r²SCAN+rVV10": 1.45, "optB88-vdW": 1.32, "BEEF-vdW": 1.44}, "tilt_of_each_tail_degrees": [35], "thickness_Å": 6.4, "gauche_bonds_within_the_cell's_tails": 0, "each_molecule's_bonds_to_the_face_Å": ["O–Al 1.72"], "packings_relaxed_with_the_potential": 153, "DFT's_other_packings_above_it_eV_per_molecule": [0.05, 0.07]}, {"molecules_per_nm²": 3.41, "area_per_molecule_Å²": 29.3, "molecules_in_the_cell": 2, "k_points": "2×4", "energy_of_the_equation_per_molecule_eV": {"rev-vdW-DF2": -2.09, "r²SCAN+rVV10": -2.23, "optB88-vdW": -2.3, "BEEF-vdW": -1.86}, "energy_per_area_in_rev-vdW-DF2_eV_per_nm²": -7.1, "change_of_work_function_eV": {"rev-vdW-DF2": -0.34, "r²SCAN+rVV10": -0.26, "optB88-vdW": -0.34, "BEEF-vdW": -0.29}, "tilt_of_each_tail_degrees": [83, 58], "thickness_Å": 4.2, "gauche_bonds_within_the_cell's_tails": 0, "each_molecule's_bonds_to_the_face_Å": ["O–Al 1.89", "O–Al 1.73"], "packings_relaxed_with_the_potential": 386, "DFT's_other_packings_above_it_eV_per_molecule": [0.12, 0.14, 0.16], "notes_on_the_results": {"doubts": ["Protons moved as it relaxed. In each cell the molecules have given 1 to the face, where by the equation they give 2. The values are of the relaxed structure."]}}, {"molecules_per_nm²": 2.56, "area_per_molecule_Å²": 39.1, "molecules_in_the_cell": 1, "k_points": "2×4", "energy_of_the_equation_per_molecule_eV": {"rev-vdW-DF2": -2.17, "r²SCAN+rVV10": -2.31, "optB88-vdW": -2.39, "BEEF-vdW": -1.86}, "energy_per_area_in_rev-vdW-DF2_eV_per_nm²": -5.6, "change_of_work_function_eV": {"rev-vdW-DF2": -0.55, "r²SCAN+rVV10": -0.51, "optB88-vdW": -0.55, "BEEF-vdW": -0.47}, "tilt_of_each_tail_degrees": [102], "thickness_Å": 3.4, "gauche_bonds_within_the_cell's_tails": 0, "each_molecule's_bonds_to_the_face_Å": ["O–Al 1.72"], "packings_relaxed_with_the_potential": 166, "DFT's_other_packings_above_it_eV_per_molecule": [0.01, 0.27]}], "between_the_densities": {"molecules_per_nm²_with_the_lowest_energy_per_molecule": {"rev-vdW-DF2": 2.56, "r²SCAN+rVV10": 2.56, "optB88-vdW": 2.56, "BEEF-vdW": 3.41}, "one_density_is_within_0.05_eV_of_the_lowest_in_every_method": true, "energy_of_each_added_molecule_eV": {"from 2.56 to 3.41 per nm²": {"rev-vdW-DF2": -1.9, "r²SCAN+rVV10": -2.0, "optB88-vdW": -2.0, "BEEF-vdW": -1.9}, "from 3.41 to 5.11 per nm²": {"rev-vdW-DF2": -1.6, "r²SCAN+rVV10": -1.7, "optB88-vdW": -1.9, "BEEF-vdW": -1.6}}, "note": "An added molecule's energy is a small difference between two layers, which magnifies their errors several times."}, "structure_of_one_layer": {"molecules_per_nm²": 5.11, "cell_Å": [[4.491, -1.556, 0.0], [-0.898, 4.668, 0.0], [0.0, 0.0, 30.0]], "atoms_Å": ["Al 0.00 0.00 1.00 held", "O 2.92 -0.97 1.14 held", "O 3.87 1.45 1.14 held", "O 1.30 1.07 1.14 held", "Al 0.90 2.59 2.00 held", "Al 2.70 0.52 2.30", "O 0.62 4.05 3.31", "O -0.21 1.62 3.29", "O 2.30 2.11 3.30", "Al -0.00 0.00 4.18", "Al 0.91 2.59 4.64", "O -0.62 3.19 5.49", "O 1.09 0.96 5.52", "O 2.23 3.60 5.51", "Al 2.66 0.52 6.43", "Al 0.05 -0.09 6.79", "O 2.49 1.96 7.63", "O 1.60 -0.49 7.62", "O 4.17 -0.05 7.82", "Al 1.05 2.62 8.37", "O 1.13 2.72 10.08", "C 2.07 2.01 10.90", "C 1.71 2.18 12.37", "C 0.46 1.42 12.78", "C 0.11 1.63 14.26", "H 3.09 2.39 10.72", "H 2.07 0.93 10.65", "H 2.57 1.83 12.99", "H 1.59 3.26 12.58", "H -0.38 1.74 12.14", "H 0.61 0.35 12.58", "H 0.93 1.28 14.91", "H -0.81 1.09 14.54", "H -0.05 2.70 14.48", "H 3.57 -0.14 8.59"]}, "run_times": ["rev-vdW-DF2 relaxation of a molecule in VASP, with the learned potential PET-MAD-S choosing the steps, 2 runs (15 atoms): 256 to 331 s each on 32 vCPUs (AMD EPYC).", "single points of a molecule in VASP, in rev-vdW-DF2, optB88-vdW, BEEF-vdW (15 atoms): 272 s on 32 vCPUs (AMD EPYC).", "single points of a molecule in VASP, in r²SCAN+rVV10 (15 atoms): 201 s on 32 vCPUs (AMD EPYC).", "search over packings with the learned potential PET-MAD-S and D3, 12 runs (29 to 55 atoms): 111 to 434 s each on 16 vCPUs (AMD EPYC, Intel Xeon).", "rev-vdW-DF2 relaxation in VASP, with the learned potential PET-MAD-S choosing the steps, 7 runs (20 to 40 atoms): 287 to 532 s each on 16 vCPUs (AMD EPYC).", "single points in VASP, in rev-vdW-DF2, optB88-vdW, BEEF-vdW, 3 runs (20 to 40 atoms): 376 to 387 s each on 16 vCPUs (AMD EPYC, Intel Xeon).", "single points in VASP, in r²SCAN+rVV10, 6 runs (20 to 90 atoms): 239 to 915 s each on 32 vCPUs (AMD EPYC, Intel Xeon).", "single points in VASP, in rev-vdW-DF2, with spin (35 atoms): 275 s on 16 vCPUs (AMD EPYC).", "search over packings with the learned potential PET-MAD-S and D3, 7 runs (78 to 90 atoms): 449 to 875 s each on 32 vCPUs (AMD EPYC, Intel Xeon).", "rev-vdW-DF2 relaxation in VASP, with the learned potential PET-MAD-S choosing the steps, 10 runs (55 to 90 atoms): 401 to 1,521 s each on 32 vCPUs (AMD EPYC, Intel Xeon).", "single points in VASP, in rev-vdW-DF2, optB88-vdW, BEEF-vdW, 3 runs (55 to 90 atoms): 571 to 822 s each on 32 vCPUs (AMD EPYC).", "single points in VASP, in rev-vdW-DF2, with spin, 2 runs (55 to 90 atoms): 307 to 627 s each on 32 vCPUs (AMD EPYC)."]}